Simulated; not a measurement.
{"film": "amorphous In–Ga oxide (In:Ga = 1:1)", "defect": "one added F", "series": "Added F atoms in amorphous In–Ga oxide (In:Ga = 1:1), from site to site", "method": "Plane-wave PAW DFT in our DFT code, at the one k-point (¼, ¼, ¼) and at the film's own fixed lattice. r²SCAN found the structures, with the middle of a smooth cutoff at 330 eV in the searches and then at 540 eV. HSE06, DD-PBE0 and HISS are single points at those structures, at 510 eV. DD-PBE0 has 1/ε∞ = 0.275 of exact exchange, by the film's calculated ε∞, and HISS is a double range-separated hybrid. An even number of electrons was relaxed without spin, and then tested for a lower magnetic state in r²SCAN, but not in the hybrids. \"HSE06, relaxed\" is no single point, but has each structure converged again in HSE06. At each charge DFT relaxed starting structures about the site. Where a first round of those gave a form of the wanted sort, with an even number of electrons, a learned potential proposed more. The lowest form of that sort was taken, which needn't be the lowest in the cell. Where hops were searched, it then settled, step by step, into any lower minimum that it reaches with its charge kept, either over less than 0.2 eV or, if that minimum is no hop away, by a way no higher than its lowest hop. The film wasn't annealed about it. Only the ion F⁻ was searched, between the film's atoms or in the place of an O that it pushes out. The first starts lay within about 3.5 Å of the chosen O, and were followed wherever they relaxed to. A hop moves the defect by over 1.5 Å, or changes which anions are bonded to each other. It keeps its charge all the way, and in r²SCAN has a barrier back of at least 0.15 eV. Ways on which the charge leaves for a band weren't aimed at, and don't count. A move of under 2.5 Å counts only if the ion both loses a metal and gains one. Changing places with an O was hardly searched. A hop may only cross the void that it's in, and leaving that can take several times as much, so the lowest doesn't show how mobile it is. A hop's barrier is r²SCAN's highest saddle over the start, with no zero-point energy or correction for images. Where it has several, those within 0.1 eV of that one were tested too, and some lower ones, as where its prefactor is large. Its rate adds the waiting time over any of them that lengthens the wait by a quarter or more in some method. An untested one may still be the slowest. A rate is along that one way, and counts no time in any minimum but the start. A hop's end may fall further. A single hop may be undone, so these aren't the activation energies of diffusion. Climbing-image nudged elastic bands (NEBs) ran towards the likeliest neighbouring minima. A saddle was sought at each hump, and any that converged was relaxed down both sides, until saddles, or NEBs with no hump, joined the two ends, or a few rounds had run. The lowest hops found are given, with each sort of end in turn. Rates are from harmonic transition-state theory with quantum modes and no thermal expansion, times Skodje and Truhlar's tunnelling factor for a parabolic barrier. A prefactor is one saddle's rate divided by exp(−barrier/kT), so it includes the zero-point energy, which the barrier leaves out. Every method's rate has r²SCAN's prefactor, in which any other mode within 15 cm⁻¹ of zero counts as 15. The modes are the whole cell's, at the lower cutoff. Structures and charges are r²SCAN's. A way that was still unjoined after a few rounds of NEBs was dropped, unless those put it under every joined hop, in which case more were run. In, Ga and Zn count as bonded to O, F or N within 2.65, 2.35 and 2.5 Å, and to Cl within 0.35 more. Two anions are bonded within 2.1 Å, or 2.3 with Cl. A metal's count of O leaves out an added O₂. Its bond to O is broken or made if it passes that length by 0.15 Å on both sides.", "film's_making": "The film is modelled by 8 cubic, periodic and stoichiometric cells of 180 atoms, with no surface and no hydrogen of their own. A learned potential cooled each from a melt, at 10 K/ps from 1,900 to 700 K, at no pressure. r²SCAN relaxed the cells to zero pressure, though a cube keeps a shear stress of about 1 GPa, and aged them: it put a vacancy (neutral, and +2) or a proton at each O, or a hydride beside each metal atom, relaxed, undid that and relaxed again, and kept any form that was over 0.04 eV lower with no O–O or metal–metal bond. A wider search can still find lower ones. A sputtered or ALD film isn't made so, and its structure may differ.", "known_errors": "At 14 sites of seven such defects in two compositions, r²SCAN's search was repeated with about twice the starts and paths. Two, of F and Cl in an O's place, found lower starts and hadn't ended. Of the others' 14 lowest barriers, eight stayed within 0.05 eV, and six fell, by 3 to 23%, so a lower hop is often missed. Converged again in cells four times as large, in r²SCAN at the lower cutoff, 13 barriers moved by 0.06 eV (root mean square; 4% of their mean), and one of them by about 20%. Another, which moves 26 atoms, didn't converge there. At the same structures, 94 r²SCAN barriers, none of them O₂'s, differed in VASP by 0.05 eV (root mean square; 4% of their mean), and the oxide ion's by 9%. Against the RPA at the same structures, 131 barriers of F, Cl, N₂ and the oxide ion differed by 8% in r²SCAN, 4% in HSE06, 5% in DD-PBE0 and 14% in HISS (root mean squares, over their mean of 1.3 eV). These defects' prefactors weren't tested, and nor was the harmonic approximation.", "lab_check": "We know of no measured barrier or rate that is surely this defect's, so these values are unchecked.", "cell": {"atoms": "In36 Ga36 O108", "side_Å": 13.23, "film's_density_g/cm³": 6.02}, "site": "cell 6, site 79, an O that was chosen at random, apart from its cell's others", "charges": [{"charge": "−1", "start": {"it_is": "a fluoride ion", "its_anions": [{"atom": "F", "its_metals_(and_how_many_O_each_has)": "In at 2.16 Å (5 O), In at 2.28 Å (4 O)", "Bader_charge_e": -0.81}]}, "search": "21 relaxations at neighbouring places, 26 NEBs and 27 saddles, some of which may be the same", "hops": [{"hop": "F moves to another place", "its_move_Å": 3.35, "its_metals": {"kept": "none", "lost": "In2", "gained": "In2"}, "saddles_on_the_way": 1, "film's_change": {"furthest_move": "F by 3.35 Å", "move_over_0.5_Å": "1 F and 3 O", "bonds_broken": "1 In–O", "bonds_made": "1 Ga–O"}, "saddle": {"its_unstable_mode_moves_most": "F", "its_anions": [{"atom": "F", "its_metals_(and_how_many_O_each_has)": "In at 2.22 Å (5 O), In at 2.31 Å (4 O), Ga at 2.34 Å (4 O)", "Bader_charge_e": -0.82}], "atoms_within_3.5_Å_of_the_moving_F_xyz": "F 0.00 0.00 0.00; In -1.45 -1.59 -0.54; In -0.44 0.35 2.24; Ga 2.26 0.60 0.05; O 1.23 1.93 0.81; O -2.07 -0.67 1.26; O 2.24 -1.30 0.05; O 0.09 -1.33 -2.25; O -2.23 1.53 -0.86; In -0.59 2.78 -0.05; In 0.75 0.62 -2.73; Ga 1.30 -2.37 -1.13; O -0.09 -3.10 -0.21; O -1.28 2.23 2.03; O 0.21 2.54 -2.06; O 2.74 0.69 -1.83", "imaginary_wavenumber_cm⁻¹": 53}, "end": {"it_is": "a fluoride ion", "its_anions": [{"atom": "F", "its_metals_(and_how_many_O_each_has)": "In at 2.21 Å (5 O), In at 2.22 Å (5 O)", "Bader_charge_e": -0.81}]}, "end_over_the_start_eV": {"r²SCAN": 0.95, "HSE06": 1.08, "DD-PBE0": 1.12, "HISS": 1.33, "HSE06, relaxed": 1.03}, "barrier_eV": {"r²SCAN": 1.17, "HSE06": 1.25, "DD-PBE0": 1.27, "HISS": 1.45, "HSE06, relaxed": 1.27}, "barrier's_range_across_methods": {"eV": 0.28, "percent_of_their_mean": 22}, "zero-point_change_eV": -0.05, "rates": {"100 °C": {"prefactor_THz": 6.9, "log10_of_the_rate_per_second": {"r²SCAN": -2.9, "HSE06": -4.0, "DD-PBE0": -4.3, "HISS": -6.7, "HSE06, relaxed": -4.3}, "range_in_decades": 3.8}, "250 °C": {"prefactor_THz": 5.4, "log10_of_the_rate_per_second": {"r²SCAN": 1.5, "HSE06": 0.7, "DD-PBE0": 0.5, "HISS": -1.2, "HSE06, relaxed": 0.5}, "range_in_decades": 2.7}, "400 °C": {"prefactor_THz": 4.8, "log10_of_the_rate_per_second": {"r²SCAN": 3.9, "HSE06": 3.4, "DD-PBE0": 3.2, "HISS": 1.8, "HSE06, relaxed": 3.2}, "range_in_decades": 2.1}}}, {"hop": "F moves to another place", "its_move_Å": 2.73, "its_metals": {"kept": "In", "lost": "In", "gained": "InGa"}, "saddles_on_the_way": 2, "film's_change": {"furthest_move": "F by 2.73 Å", "move_over_0.5_Å": "1 F, 5 O, 1 In and 1 Ga", "bonds_broken": "3 In–O and 3 Ga–O", "bonds_made": "3 In–O and 3 Ga–O"}, "saddle": {"its_unstable_mode_moves_most": "O", "its_anions": [{"atom": "F", "its_metals_(and_how_many_O_each_has)": "In at 2.13 Å (5 O), Ga at 2.21 Å (4 O), In at 2.33 Å (4 O)", "Bader_charge_e": -0.8}], "moving_O's_metals": "In at 2.02 Å (5 O), In at 2.09 Å (5 O)", "atoms_within_3.5_Å_of_the_moving_O_xyz": "O 0.00 0.00 0.00; In 0.13 -0.60 1.93; In 1.58 0.36 -1.32; Ga -2.53 0.01 0.21; O -1.74 0.43 1.98; O 0.17 -0.81 -2.57; O -1.25 -2.52 -0.34; Ga 0.18 -2.54 -1.45; O 1.05 2.34 -1.63; F 2.21 -1.68 -1.30; O -2.67 -0.48 -1.66; In -1.47 2.55 1.54; O 1.64 0.37 2.91; O -2.91 1.79 0.12; In -1.45 0.61 -3.05; O -0.28 -2.68 2.21; O 3.40 0.74 -0.33", "imaginary_wavenumber_cm⁻¹": 64}, "end": {"it_is": "a fluoride ion", "its_anions": [{"atom": "F", "its_metals_(and_how_many_O_each_has)": "In at 2.16 Å (4 O), Ga at 2.23 Å (4 O), In at 2.33 Å (5 O)", "Bader_charge_e": -0.8}]}, "end_over_the_start_eV": {"r²SCAN": 0.97, "HSE06": 1.16, "DD-PBE0": 1.2, "HISS": 1.45, "HSE06, relaxed": 1.15}, "barrier_eV": {"r²SCAN": 1.29, "HSE06": 1.43, "DD-PBE0": 1.48, "HISS": 1.69, "HSE06, relaxed": 1.42}, "barrier's_range_across_methods": {"eV": 0.4, "percent_of_their_mean": 27}, "zero-point_change_eV": -0.08, "rates": {"100 °C": {"prefactor_THz": 410.0, "log10_of_the_rate_per_second": {"r²SCAN": -2.8, "HSE06": -4.8, "DD-PBE0": -5.3, "HISS": -8.2, "HSE06, relaxed": -4.5}, "range_in_decades": 5.4}, "250 °C": {"prefactor_THz": 300.0, "log10_of_the_rate_per_second": {"r²SCAN": 2.0, "HSE06": 0.7, "DD-PBE0": 0.3, "HISS": -1.8, "HSE06, relaxed": 0.8}, "range_in_decades": 3.8}, "400 °C": {"prefactor_THz": 260.0, "log10_of_the_rate_per_second": {"r²SCAN": 4.7, "HSE06": 3.7, "DD-PBE0": 3.4, "HISS": 1.8, "HSE06, relaxed": 3.8}, "range_in_decades": 3.0}}}], "barriers_of_the_other_hops_that_were_found,_in_r²SCAN_at_the_lower_cutoff_eV": [1.41, 1.6, 1.68, 1.8, 2.14]}], "note_on_the_runs": "A run of rough relaxations has up to four, with the time of all and the steps of the longest.", "run_times": ["rough r²SCAN relaxations of a search, in our DFT code, 6 runs (181 atoms): 387 to 1,257 s each on 4 vCPUs (AMD EPYC, Intel Xeon).", "rough r²SCAN bands, with their saddles and descents, in our DFT code, 26 runs (181 atoms): 305 to 4,100 s each on 4 vCPUs (AMD EPYC, Intel Xeon).", "r²SCAN saddle search and single point, in our DFT code, 2 runs (181 atoms): 343 to 397 s each on 8 vCPUs (AMD EPYC).", "single points in HSE06, DD-PBE0, HISS, with the search for lower states, in our DFT code, 4 runs (181 atoms): 44 to 63 s each on one H100.", "HSE06 saddle search and single point, in our DFT code, 2 runs (181 atoms): 39 to 44 s each on one H100.", "r²SCAN relaxation and single point, in our DFT code, 2 runs (181 atoms): 252 to 297 s each on 8 vCPUs (AMD EPYC).", "HSE06 relaxation and single point, in our DFT code, 2 runs (181 atoms): 26 to 35 s each on one H100.", "the whole cell's rough r²SCAN force constants, by finite differences, in our DFT code, 3 runs (181 atoms): 255 to 338 s each on one H100."]}